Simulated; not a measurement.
{"formula": "Mn3NiAl4", "space_group": "P4/mmm", "property": "plasma frequency and Fermi velocity", "method": {"name": "r²SCAN", "program": "The DFT code and BoltzTraP2 26.3.1", "known_error": "In our tests on 28 metals, its plasma frequencies missed the measured ones by 13% in the median and were mostly too high, most of all in the magnets Fe and FeSn, at 1.7 and 2.6 times the measured."}, "notes": ["BoltzTraP2 interpolated the bands from 200 irreducible k-points. The sums over the Fermi surface are at 300 K, without spin–orbit coupling. The plasma frequency is Drude's, unscreened. All electrons are taken to have one mean free path λ, which isn't calculated. Correlations that make electrons heavier are left out.", "These are the figures of the magnetic order that is given, and can change much with that order.", "The remaining notes are on the crystal's structure and ground state.", "r²SCAN can give a metal moments that are too large, or that the real one lacks, and can choose the wrong order.", "r²SCAN's large moments on Mn made several metals' volumes over 5% too large in our tests."], "caution": "The crystal's structure or ground state is in some doubt; see the notes after the results.", "values": {"plasma_frequency_eV": 4.04, "rms_fermi_velocity_1e5_m_per_s": 4.59, "resistivity_times_mean_free_path_1e-16_ohm_m2": 15.2, "lowest_plasma_frequency_eV": 3.6, "highest_plasma_frequency_eV": 4.8, "resistivity_times_mean_free_path_along_best_axis_1e-16_ohm_m2": 12.9, "resistivity_times_mean_free_path_along_worst_axis_1e-16_ohm_m2": 16.7, "spin_polarisation_of_current_percent": -4}, "structure": {"cell": {"a": 2.793, "c": 13.626}, "sites": [["Mn", "1a", 0, 0, 0], ["Mn", "2g", 0, 0, 0.2607], ["Ni", "1b", 0, 0, 0.5], ["Al", "2h", 0.5, 0.5, 0.13], ["Al", "2h", 0.5, 0.5, 0.3905]], "relaxed_in": "r²SCAN", "starting_structure": "a guess, made by putting other elements into another crystal's structure, and relaxing or resizing it with learned potentials"}, "ground_state": {"method": "r²SCAN", "program": "dft", "energy_above_hull_meV_per_atom": 5, "magnetic_order": "ferrimagnetic"}, "notes_on_the_results": {"notes": ["The plasma frequency is 3.60 eV in the ab plane and 4.80 along c, with a root mean square of 4.04.", "The resistivity times λ is 16.7 × 10⁻¹⁶ Ω m² in the ab plane and 12.9 along c, with a harmonic mean of 15.2.", "The mean plasma frequency is 2.80 eV for the majority spin and 2.91 eV for the minority spin, which add in squares. In these sums the two spins have 0.20 and 0.20 states per eV and atom, with root-mean-square velocities of 4.49 and 4.70 × 10⁵ m/s. With one relaxation time, the current's spin polarisation is 4%, in favour of the minority spin.", "The remaining notes are on the crystal's structure and ground state.", "Learned potentials relaxed some other structures of this formula and put them higher, and DFT didn't calculate them, so one may still be lower."]}, "run_times": {"this_property": ["r²SCAN single point with band energies, 3 runs (8 atoms, 900 k-points, spin-polarised): from 14 s (bands at 84 k-points) to 16 s (bands at 320 k-points) on 16 vCPUs (AMD EPYC), summing to 46 s.", "BoltzTraP2, band interpolation and Boltzmann transport, 2 runs (8 atoms): 12 s (12 bands, 84 irreducible k-points) and 17 s (13 bands, 200 irreducible k-points) on 4 vCPUs (AMD EPYC).", "Together these used 14 vCPU-minutes."]}}